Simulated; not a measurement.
{"property": "nucleation of a metal on a surface: a small cluster, flat against heaped", "metal": "Pd", "atoms": 6, "substrate": "bare RuAl(110)", "series": ["Pd clusters on bare RuAl(110), by the number of atoms", "Clusters of 6 atoms on bare RuAl(110), by the metal", "Clusters of 6 Pd atoms, by the substrate"], "slab": "The slab was cut from the bulk crystal, with 4 atomic layers. The lowest 2 are held at the bulk's places. Its cell has 64 atoms. In r²SCAN+rVV10 this slab is slightly lower with weak magnetic moments, which may be an artefact of the functional.", "method": "Plane-wave PAW DFT, with a dipole correction, a 3×3 k-mesh and 0.15 eV of Gaussian smearing, from which the energies are extrapolated to none. PBEsol (cutoff 420 eV) chose the structures. r²SCAN+rVV10 (450 eV) and RPBE (420 eV) relaxed those again wherever they give a value, with no wider search. All are on r²SCAN+rVV10's lattice. In the DFT code each final energy had a search for lower electronic states with collinear spins, which doesn't try every magnetic order. There is no spin–orbit, zero-point or thermal term, and no vibrations were calculated. The free atom is in each method's lowest state, which needn't be the real atom's.", "search": "The learned potentials PET-MAD-S v1.6.0 and PET-OMat-S v1.0.0 (with D3) and a third one relaxed 490 random, grown and altered starts, and any that split or came within 4.3 Å of its periodic image was dropped. PBEsol at 420 eV on a 2×2 k-mesh shifted off Γ began to relax 23 of their low structures, and went on with 7, of which 3 had the full settings. A potential also chose some of the relaxations' steps, but every structure here ends on DFT's own forces (at most 0.06 eV/Å, or 0.08 in the other relaxed methods).", "definitions": "A cluster is heaped if an atom sits on top of others, or stands over 1.2 Å above one and clearly further from the slab, so an upright one counts. Any other is called flat, and can be tilted, puckered or even three-dimensional. Either may be a saddle. One under which a bond of the slab has parted counts apart, as reacted. Reactions, alloying and defects weren't searched for. But for their difference, the energies are of the lower of flat and heaped, and a positive binding is a gain.", "known_errors": "This method missed our own marks against measurements. In r²SCAN+rVV10, dimers' binding on metals had a median error of 47% (0.09 eV; always guessing the measured median gives 34%), too strong in 6 of 14, with the right sign in 10 of 11 changes over 0.1 eV. Lone atoms' binding, nearly all on metals, had a median error of 26% (0.53 eV; always guessing the measured median gives 15%), too strong in 21 of 26, with the right sign in 48 of 62 changes over 0.1 eV. Whether the flat cluster of six is the lower gave the observed wetting in 50 of 59 pairs, and wrongly said 'wets' in 9 and 'does not wet' in 0, while guessing that metals alone are wetted gets 50. No nitride, silica or passivated face was among these. A search of twice the effort from another seed, on 25 random pairs of this sort, ended over 0.1 eV lower for 8 of 129 structures and as much higher for 1 (by at most 1.2 eV, or 11% of that one's binding against free atoms). It found 6 forms that the first hadn't, and missed 3. With a denser mesh (and a metal one layer thicker) or a wider sheet, the binding per atom of 12 clusters of four against free atoms moved by at most 0.09 eV (2%). Heaped less flat moved by at most 0.11 eV (10% of its mean size), but for one case whose new search missed the lowest heap, by 2.0 eV.", "doubts": ["Bulk Pd is magnetic in r²SCAN+rVV10 and RPBE, which the real metal isn't.", "Some of these results are doubtful; see the notes after them."], "energies_eV": {"heaped less flat, for the whole cluster (positive if flat is lower)": {"PBEsol": 1.34, "r²SCAN+rVV10": 1.35, "RPBE": 1.18}, "binding per atom, against lone adatoms": {"PBEsol": 0.24, "r²SCAN+rVV10": 0.17, "RPBE": 0.09}, "binding of the last atom, against a lone adatom": {"PBEsol": 0.41, "r²SCAN+rVV10": 0.22, "RPBE": 0.11}, "energy per atom over the bulk metal": {"PBEsol": -0.09, "r²SCAN+rVV10": -0.03, "RPBE": -0.25}, "binding per atom, against free atoms": {"PBEsol": 4.53, "r²SCAN+rVV10": 4.47, "RPBE": 3.35}, "binding against two clusters, of 4 and 2 atoms": {"PBEsol": 0.72, "r²SCAN+rVV10": 0.54, "RPBE": 0.31}, "binding against two clusters, of 3 and 3 atoms": {"PBEsol": 0.67, "r²SCAN+rVV10": 0.54, "RPBE": 0.37}}, "agreement_on_the_sign": {"heaped less flat, for the whole cluster (positive if flat is lower)": "all 3 methods agree", "binding per atom, against lone adatoms": "all 3 methods agree"}, "structures_in_PBEsol": {"surface_cell_ang": [[11.91, 0.0], [-5.95, 8.42]], "flat": {"shape": "planar", "raised_atoms": 0, "distances_between_neighbours_ang": [2.72, 2.72, 2.77, 2.77, 2.8, 2.86, 2.86, 2.96, 2.97], "each_atom's_nearest_in_the_slab_ang": ["Al 2.43, Al 2.48, Ru 2.75", "Al 2.43, Al 2.48, Ru 2.75", "Ru 2.54, Al 2.56, Ru 2.62, Al 2.90", "Ru 2.59, Ru 2.60, Al 2.63", "Al 2.54, Ru 2.58, Ru 2.58", "Ru 2.54, Al 2.56, Ru 2.62, Al 2.90"], "heights_over_the_clean_slab's_highest_atom_but_H_ang": [1.88, 1.88, 1.93, 2.11, 1.94, 1.93], "largest_move_of_a_slab_atom_but_H_ang": 0.27, "bader_charge_e": -3.02, "atoms'_Hirshfeld_moments_muB": [0.0, 0.0, 0.0, 0.0, 0.0, 0.0], "moment_of_the_cell_muB": 0.0, "work_function_eV": 4.42, "binding_within_the_cluster_lifted_off_and_frozen_eV": 9.44, "binding_of_that_frozen_cluster_to_the_slab_eV": 17.74, "distance_to_its_periodic_image_ang": 4.8, "atoms_from_its_middle_ang": ["Pd -1.40 0.76 -0.06", "Pd 1.40 0.76 -0.06", "Pd 2.95 -1.48 -0.01", "Pd 0.00 -1.72 0.17", "Pd 0.00 3.16 -0.01", "Pd -2.95 -1.48 -0.02"], "nearest_slab_atoms_ang": ["Al 0.00 1.00 -2.04", "Al 3.08 0.73 -1.89", "Al -3.08 0.73 -1.89", "Al 0.00 4.88 -1.87", "Ru -1.36 -1.20 -1.98", "Ru 1.36 -1.20 -1.98", "Al -2.97 -3.22 -1.88", "Al 2.97 -3.22 -1.88", "Ru -1.74 2.93 -1.90", "Ru 1.74 2.93 -1.90", "Ru 4.69 -1.24 -1.96", "Ru -4.69 -1.24 -1.96", "Al 0.00 -3.43 -1.83"]}, "heaped": {"shape": "three-dimensional", "raised_atoms": 1, "distances_between_neighbours_ang": [2.64, 2.64, 2.65, 2.65, 2.74, 2.74, 2.77, 2.8, 2.81, 2.81], "each_atom's_nearest_in_the_slab_ang": ["Al 2.50, Ru 2.57, Ru 2.65", "Al 2.40, Ru 2.58, Ru 2.65", "Al 2.50, Ru 2.57, Ru 2.65", "Al 2.43, Al 2.43, Ru 2.63", "Al 4.10", "Al 2.40, Ru 2.58, Ru 2.65"], "heights_over_the_clean_slab's_highest_atom_but_H_ang": [1.97, 1.95, 1.96, 1.87, 3.75, 1.95], "largest_move_of_a_slab_atom_but_H_ang": 0.12, "bader_charge_e": -2.34, "atoms'_Hirshfeld_moments_muB": [0.0, 0.0, 0.0, 0.0, 0.0, 0.0], "moment_of_the_cell_muB": 0.0, "work_function_eV": 4.58, "binding_within_the_cluster_lifted_off_and_frozen_eV": 11.65, "binding_of_that_frozen_cluster_to_the_slab_eV": 14.18, "distance_to_its_periodic_image_ang": 5.6, "atoms_from_its_middle_ang": ["Pd 1.40 0.73 -0.28", "Pd 1.38 -2.01 -0.29", "Pd -1.40 0.73 -0.28", "Pd 0.00 3.17 -0.37", "Pd 0.00 -0.63 1.50", "Pd -1.38 -2.01 -0.29"], "nearest_slab_atoms_ang": ["Al 1.50 -0.72 -2.31", "Al -1.50 -0.72 -2.31", "Al -1.59 3.44 -2.19", "Al 1.59 3.44 -2.19", "Ru 0.00 1.41 -2.33", "Ru 0.00 -2.94 -2.25", "Ru 2.98 -2.88 -2.22", "Ru -2.97 -2.88 -2.22", "Ru -3.07 1.34 -2.25", "Ru 3.07 1.34 -2.25", "Ru 0.00 5.47 -2.23"]}}, "lone_adatom": {"binding_against_the_free_atom_eV": {"PBEsol": 4.29, "r²SCAN+rVV10": 4.31, "RPBE": 3.26}, "in_PBEsol": {"each_atom's_nearest_in_the_slab_ang": ["Al 2.40, Al 2.40, Ru 2.72, Ru 2.72"], "heights_over_the_clean_slab's_highest_atom_but_H_ang": [1.79], "largest_move_of_a_slab_atom_but_H_ang": 0.11, "bader_charge_e": -0.79, "atoms'_Hirshfeld_moments_muB": [0.0], "moment_of_the_cell_muB": 0.0, "work_function_eV": 4.54}}, "free_atom's_unpaired_electrons": {"PBEsol": 0.0, "r²SCAN+rVV10": 0.0, "RPBE": 0.0}, "bulk_metal_cohesive_energy_eV": {"PBEsol": 4.44, "r²SCAN+rVV10": 4.44, "RPBE": 3.09}, "clean_slab_in_PBEsol": {"work_function_eV": 4.78}, "other_runs": "Those of the lone adatom, the clean slab and the other references are in this pair's record of two atoms, and each smaller cluster's in its own.", "notes_on_the_results": {"doubts": ["The program questioned the state or energy of the lone adatom in r²SCAN+rVV10 (lower_energy_magnetic_state), the flat cluster of 5 in r²SCAN+rVV10 (lower_energy_magnetic_state) and the clean slab in r²SCAN+rVV10 (lower_energy_magnetic_state).", "The clean slab is magnetic in r²SCAN+rVV10, which may be an artefact, and the energies there include whatever of that magnetism the metal quenches."]}, "run_times": ["relaxations with a learned potential, and not DFT, 5 runs (70 atoms): 1 to 10 s each on one shared H100.", "search for a cluster's structures on the learned potential PET-MAD-S v1.6.0 (70 atoms): 441 s on 8 vCPUs (AMD EPYC).", "search for a cluster's structures on the learned potential PET-OMat-S v1.0.0 (70 atoms): 578 s on 8 vCPUs (AMD EPYC).", "PBEsol points of a first look at a cluster, in the DFT code, 12 runs (70 atoms): 9 to 16 s each on one H100.", "PBEsol points of a first look at a cluster (first steps chosen on PET-MAD-S v1.6.0, corrected to them), in the DFT code, 7 runs (70 atoms): 17 to 25 s each on one H100.", "PBEsol points of a first look at a cluster (first steps chosen on PET-OMat-S v1.0.0, corrected to them), in the DFT code, 4 runs (70 atoms): 16 to 22 s each on one H100.", "PBEsol points that relax a cluster, with the search for lower states (first steps chosen on PET-MAD-S v1.6.0, corrected to them), in the DFT code (70 atoms): 27 s on one H100.", "PBEsol points that relax a cluster, with the search for lower states, in the DFT code, 2 runs (70 atoms): 19 to 24 s each on one H100.", "r²SCAN+rVV10 points that relax a cluster, with the search for lower states, in the DFT code, 2 runs (70 atoms): 41 to 54 s each on one H100.", "RPBE points that relax a cluster, with the search for lower states, in the DFT code, 2 runs (70 atoms): 22 to 23 s each on one H100.", "PBEsol single points of a cluster lifted off its slab, with the search for lower states, in the DFT code, 2 runs (6 atoms): 10 to 11 s each on one H100."]}